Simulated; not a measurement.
{"material": "R-3m RbYS₂(10-14) on P-62m SrP(10-10)", "family": "junctions of semiconductors and insulators", "design": {"substrate": "SrP", "film": "RbYS2", "fit": 1}, "method": "One abrupt interface between two stoichiometric slabs in vacuum, at 0 K, with the film strained to the substrate. Indices are on the axes of each space group's standard setting. Each crystal was relaxed beforehand in r²SCAN+rVV10 in VASP. The learned potential PET-MAD ranked its faces and endings, and with D3 chose the arrangement, and but for magnetic metals and some other magnets set the film's thinning and inner displacements and each slab's far face, which DFT holds as they are. r²SCAN+rVV10 in our DFT code (PAW, 480 eV, dipole correction) relaxed up to 6 Å on each side of the interface, and the same atoms of each slab alone, for up to three pairs of endings. The values are those of the pair with the highest work of separation less the cost of its two cuts, which is the potential's less what the bare slabs gain in DFT. Band edges are those of the unstrained bulk crystals in HSE06, plus any spin–orbit shift from r²SCAN in VASP, lined up by the atoms' potentials in each slab's middle, and followed to the interface along any field there.", "check_against_measurements": {"summary": "The valence offsets were compared with published measurements on 103 pairs, whatever face was measured, and the conduction offsets on 40, many of them derived from measured gaps. They were 0.91 and 0.93 eV off (root mean square). Half of the valence offsets were within 0.38 eV, but 19 missed by over 1 eV, and the worst by 3.9 eV. Sorted afterwards, those with a face that is said to be made neutral by a partly filled plane, or with a warning of a field, did no better than predicting no change, and those with a gap of over 6 eV were about 1.2 eV off. The work and the dipole are unchecked. About a fifth of the library was added after this comparison: most of its magnets, ordered alloys and semimetals, every crystal of over 24 atoms, and those with Pr, Nd or a noble gas.", "properties": {"valence offset": {"bar": "missed, with a mean error in a change of 0.92 eV, against a bar of 0.35 and 1.76 for predicting no change", "least_change_taken_as_resolved": "0.95 eV"}, "conduction offset": {"bar": "missed, with a mean error in a change of 0.70 eV, against a bar of 0.35 and 1.42 for predicting no change", "least_change_taken_as_resolved": "0.95 eV"}}}, "known_limit": "Our DFT code often warns that a k-mesh, which is shifted off Γ, lacks the crystal's symmetry. For 107 bulk crystals with that warning, the HSE06 gaps were within 0.1 eV of VASP's. Its effect on the slabs is untested.", "warnings": ["Nothing tests how far the two crystals would react in time, or whether this interface could be grown. Other faces, endings or oxygen contents can give very different values."], "caution": "Some of these results are doubtful; see the notes after them.", "substrate": {"formula": "SrP", "space_group": "P-62m", "lattice_lengths_A": [8.055, 8.055, 6.027], "face": "(10-10)", "cells_in_the_ending": 1, "outer_planes_before_relaxing": "SrP₂, Sr at 0.4 Å, Sr₂P₂ at 2.5 Å", "on_the_relaxed_bare_face": "each element's outermost atom lies at a depth of 0.0 Å for Sr and 0.2 Å for P", "hse06_gap_eV": 1.14, "r2scan_rvv10_gap_without_spin_orbit_coupling_eV": 0.73, "spin_orbit_coupling_included": true, "bare_ionisation_energy_eV": 3.23, "bare_electron_affinity_eV": 2.09}, "film": {"formula": "RbYS2", "space_group": "R-3m", "lattice_lengths_A": [4.047, 4.047, 22.85], "face": "(10-14)", "cells_in_the_ending": 1, "outer_planes_before_relaxing": "RbYS, S at 0.4 Å, RbYS at 3.1 Å", "on_the_relaxed_bare_face": "each element's outermost atom lies at a depth of 0.0 Å for Rb, 0.0 Å for S and 0.5 Å for Y", "note": "The lattice lengths are the unstrained crystal's, and the bare levels the strained film's.", "hse06_gap_eV": 3.22, "r2scan_rvv10_gap_without_spin_orbit_coupling_eV": 2.65, "spin_orbit_coupling_included": true, "bare_ionisation_energy_eV": 5.19, "bare_electron_affinity_eV": 1.97}, "fit": "4 cells of RbYS₂(10-14) on 3 of SrP(10-10), with [1-210] along [1-210], in 145.6 Å² and 256 atoms; the film is strained by +1.2% and −0.5% in the plane and +0.1% along its normal", "values": {"valence_offset_eV": -2.18, "conduction_offset_eV": -0.1, "work_of_separation_J_per_m2": 0.73, "shortest_distance_across_A": 2.81, "interface_dipole_eV": -0.22, "alignment": "between types I and II, as the two conduction edges are nearly level"}, "standard_errors": {}, "definitions": {"valence_offset_eV": "The film's valence edge less the substrate's.", "conduction_offset_eV": "The film's conduction edge less the substrate's.", "work_of_separation_J_per_m2": "The energy to part the interface into two relaxed slabs, with the film still strained.", "shortest_distance_across_A": "The shortest distance between an atom of the substrate and one of the film.", "interface_dipole_eV": "How far joining raises the film's levels against the substrate's, from where a common vacuum level puts them."}, "search": ["the learned potential PET-MAD, with D3's dispersion, relaxed 32 placings, and has a work of separation of 0.77 J/m² for this one", "SrP ends, before relaxing and in one cell of its face, in SrP₂, Sr at 0.4 Å, Sr₂P₂ at 2.5 Å", "RbYS₂ ends, before relaxing and in one cell of its face, in RbYS, S at 0.4 Å, RbYS at 3.1 Å"], "other_endings": [], "bonding": "shortest distance across 2.81 Å (Y–P, the film's atom first); contacts within 1.17 times their covalent radii and 0.7 Å of both atoms' shortest: Y–P 1.4 per nm² at 2.81–2.84 Å, S–Sr 4.1 per nm² at 3.00–3.26 Å, Rb–P 2.1 per nm² at 3.18–3.64 Å, Rb–Sr 2.1 per nm² at 3.58–3.87 Å", "structure": {"cell_A": [[0.0, 8.055, 0.0], [-18.081, 0.0, 0.0], [0.0, 0.0, 60.48]], "symbols": "Sr P P Sr Sr Sr P P Sr P P Sr Sr P P Sr Sr Sr P P Sr P P Sr Sr P P Sr Sr Sr P P Sr P P Sr Sr P P Sr Sr Sr P P Sr P P Sr Sr P P Sr Sr Sr P P Sr P P Sr Sr P P Sr Sr Sr P P Sr P P Sr Sr P P Sr Sr Sr P P Sr P P Sr Sr P P Sr Sr Sr P P Sr P P Sr Sr P P Sr Sr Sr P P Sr P P Sr Sr P P Sr Sr Sr P P Sr P P Sr Sr P P Sr Sr Sr P P Sr P P Sr Sr P P Sr Sr Sr P P Sr P P Sr S Rb Y S S Rb Y S S Rb Y S S Rb Y S S Rb Y S S Rb Y S S Rb Y S S Rb Y S S Rb Y S S Rb Y S S Rb Y S S Rb Y S S Rb Y S S Rb Y S S Rb Y S S Rb Y S S Rb Y S S Rb Y S S Rb Y S S Rb Y S S Rb Y S S Rb Y S S Rb Y S S Rb Y S S Rb Y S S Rb Y S S Rb Y S S Rb Y S", "substrate_atoms": 144, "positions_from_the_learned_potential_A": [[-9.04, 5.83, 6.83], [-7.15, 8.03, 7.02], [-10.94, 8.03, 7.02], [-12.05, 2.64, 7.12], [-12.06, 6.46, 9.3], [-9.04, 1.12, 9.22], [-7.91, 4.02, 9.14], [-10.17, 4.03, 9.14], [-12.05, 2.8, 11.36], [-7.18, 0.0, 11.56], [-10.9, 0.0, 11.56], [-9.04, 5.48, 11.75], [-9.04, 1.45, 13.7], [-7.18, 4.03, 13.89], [-10.9, 4.03, 13.89], [-12.05, 6.83, 14.09], [-12.05, 2.45, 16.21], [-9.04, 5.15, 16.21], [-7.92, 8.05, 16.21], [-10.16, 8.05, 16.21], [-12.05, 6.83, 18.34], [-7.18, 4.03, 18.54], [-10.9, 4.03, 18.54], [-9.04, 1.45, 18.73], [-9.04, 5.48, 20.67], [-7.18, 8.05, 20.86], [-10.9, 8.05, 20.86], [-12.05, 2.8, 21.06], [-12.05, 6.48, 23.19], [-9.04, 1.12, 23.19], [-7.92, 4.03, 23.19], [-10.16, 4.03, 23.19], [-12.05, 2.8, 25.31], [-7.18, 0.0, 25.51], [-10.9, 0.0, 25.51], [-9.04, 5.48, 25.7], [-9.04, 1.45, 27.65], [-7.18, 4.03, 27.84], [-10.9, 4.03, 27.84], [-12.05, 6.8, 28.05], [-12.04, 2.34, 30.01], [-9.04, 5.18, 30.19], [-7.92, 0.03, 30.26], [-10.19, 8.03, 30.29], [-12.29, 6.64, 32.3], [-7.12, 4.09, 32.46], [-10.95, 4.0, 32.22], [-9.04, 1.81, 32.64], [-3.01, 5.83, 6.83], [-1.12, 8.03, 7.02], [-4.91, 8.03, 7.02], [-6.03, 2.64, 7.12], [-6.03, 6.46, 9.3], [-3.01, 1.12, 9.22], [-1.88, 4.02, 9.14], [-4.15, 4.03, 9.14], [-6.03, 2.8, 11.36], [-1.15, 0.0, 11.56], [-4.87, 0.0, 11.56], [-3.01, 5.48, 11.75], [-3.01, 1.45, 13.7], [-1.15, 4.03, 13.89], [-4.87, 4.03, 13.89], [-6.03, 6.83, 14.09], [-6.03, 2.45, 16.21], [-3.01, 5.15, 16.21], [-1.89, 8.05, 16.21], [-4.14, 8.05, 16.21], [-6.03, 6.83, 18.34], [-1.15, 4.03, 18.54], [-4.87, 4.03, 18.54], [-3.01, 1.45, 18.73], [-3.01, 5.48, 20.67], [-1.15, 8.05, 20.86], [-4.87, 8.05, 20.86], [-6.03, 2.8, 21.06], [-6.03, 6.48, 23.19], [-3.01, 1.12, 23.19], [-1.89, 4.03, 23.19], [-4.14, 4.03, 23.19], [-6.03, 2.8, 25.31], [-1.15, 0.0, 25.51], [-4.87, 0.0, 25.51], [-3.01, 5.48, 25.7], [-3.01, 1.45, 27.65], [-1.15, 4.03, 27.84], [-4.87, 4.03, 27.84], [-6.02, 6.83, 28.09], [-6.06, 2.47, 30.09], [-2.96, 5.21, 30.16], [-1.86, 0.03, 30.34], [-4.13, 0.08, 30.24], [-5.96, 6.82, 32.35], [-1.09, 4.02, 32.38], [-4.92, 4.18, 32.15], [-3.22, 1.89, 32.61], [-15.07, 5.83, 6.83], [-13.17, 8.03, 7.02], [-16.96, 8.03, 7.02], [-18.08, 2.64, 7.12], [-0.0, 6.46, 9.3], [-15.07, 1.12, 9.22], [-13.93, 4.02, 9.14], [-16.2, 4.03, 9.14], [0.0, 2.8, 11.36], [-13.21, 0.0, 11.56], [-16.93, 0.0, 11.56], [-15.07, 5.48, 11.75], [-15.07, 1.45, 13.7], [-13.21, 4.03, 13.89], [-16.93, 4.03, 13.89], [0.0, 6.83, 14.09], [0.0, 2.45, 16.21], [-15.07, 5.15, 16.21], [-13.95, 8.05, 16.21], [-16.19, 8.05, 16.21], [0.0, 6.83, 18.34], [-13.21, 4.03, 18.54], [-16.93, 4.03, 18.54], [-15.07, 1.45, 18.73], [-15.07, 5.48, 20.67], [-13.21, 8.05, 20.86], [-16.93, 8.05, 20.86], [0.0, 2.8, 21.06], [0.0, 6.48, 23.19], [-15.07, 1.12, 23.19], [-13.95, 4.03, 23.19], [-16.19, 4.03, 23.19], [0.0, 2.8, 25.31], [-13.21, 0.0, 25.51], [-16.93, 0.0, 25.51], [-15.07, 5.48, 25.7], [-15.07, 1.45, 27.65], [-13.21, 4.03, 27.84], [-16.93, 4.03, 27.84], [-0.01, 6.83, 28.08], [-18.06, 2.44, 30.17], [-15.1, 5.11, 30.15], [-13.96, 8.0, 30.14], [-16.21, 8.03, 30.25], [-17.99, 6.7, 32.49], [-13.16, 3.93, 32.15], [-16.91, 3.95, 32.52], [-14.9, 1.63, 32.6], [-2.02, 6.4, 53.61], [-13.78, 0.36, 53.65], [-0.28, 0.36, 53.19], [-16.44, 6.41, 53.21], [-0.17, 0.36, 50.55], [-11.89, 6.41, 50.45], [-16.33, 6.4, 50.45], [-14.48, 0.36, 50.24], [-16.38, 6.41, 47.67], [-0.94, 0.37, 47.45], [-14.5, 0.36, 47.44], [-12.61, 6.41, 47.23], [-14.53, 0.37, 44.68], [-17.17, 6.41, 44.46], [-12.64, 6.4, 44.46], [-1.72, 0.36, 44.24], [-12.67, 6.41, 41.69], [-15.31, 0.37, 41.47], [-1.75, 0.36, 41.47], [-17.95, 6.41, 41.25], [-1.76, 0.37, 38.72], [-13.43, 6.38, 38.41], [-17.99, 6.37, 38.51], [-16.08, 0.34, 38.45], [-17.96, 6.5, 35.6], [-2.55, 4.47, 35.32], [-16.17, 4.37, 35.25], [-14.39, 6.78, 34.64], [-11.06, 6.4, 53.61], [-4.74, 0.36, 53.65], [-9.33, 0.36, 53.19], [-7.4, 6.41, 53.21], [-9.21, 0.36, 50.55], [-2.85, 6.41, 50.45], [-7.29, 6.4, 50.45], [-5.44, 0.36, 50.24], [-7.34, 6.41, 47.67], [-9.98, 0.37, 47.45], [-5.46, 0.36, 47.44], [-3.57, 6.41, 47.23], [-5.49, 0.37, 44.68], [-8.13, 6.41, 44.46], [-3.6, 6.4, 44.46], [-10.76, 0.36, 44.24], [-3.63, 6.41, 41.69], [-6.27, 0.37, 41.47], [-10.79, 0.36, 41.47], [-8.91, 6.41, 41.25], [-10.81, 0.36, 38.67], [-4.41, 6.36, 38.51], [-8.94, 6.35, 38.45], [-7.05, 0.35, 38.45], [-8.85, 6.47, 35.62], [-11.59, 4.36, 35.37], [-6.92, 4.32, 35.28], [-5.2, 6.48, 35.23], [-2.02, 2.38, 53.61], [-13.78, 4.39, 53.65], [-0.28, 4.39, 53.19], [-16.44, 2.38, 53.21], [-0.17, 4.39, 50.55], [-11.89, 2.38, 50.45], [-16.33, 2.38, 50.45], [-14.48, 4.39, 50.24], [-16.38, 2.38, 47.67], [-0.94, 4.39, 47.45], [-14.5, 4.39, 47.44], [-12.61, 2.38, 47.23], [-14.53, 4.39, 44.68], [-17.17, 2.38, 44.46], [-12.64, 2.38, 44.46], [-1.72, 4.39, 44.24], [-12.67, 2.38, 41.69], [-15.31, 4.39, 41.47], [-1.75, 4.39, 41.47], [-17.95, 2.38, 41.25], [-1.79, 4.41, 38.66], [-13.47, 2.43, 38.56], [-17.98, 2.43, 38.5], [-16.11, 4.45, 38.15], [-17.99, 2.31, 35.75], [-2.47, 0.29, 35.71], [-16.08, 0.42, 35.88], [-14.32, 2.39, 35.42], [-11.06, 2.38, 53.61], [-4.74, 4.39, 53.65], [-9.33, 4.39, 53.19], [-7.4, 2.38, 53.21], [-9.21, 4.39, 50.55], [-2.85, 2.38, 50.45], [-7.29, 2.38, 50.45], [-5.44, 4.39, 50.24], [-7.34, 2.38, 47.67], [-9.98, 4.39, 47.45], [-5.46, 4.39, 47.44], [-3.57, 2.38, 47.23], [-5.49, 4.39, 44.68], [-8.13, 2.38, 44.46], [-3.6, 2.38, 44.46], [-10.76, 4.39, 44.24], [-3.63, 2.38, 41.69], [-6.27, 4.39, 41.47], [-10.79, 4.39, 41.47], [-8.91, 2.38, 41.25], [-10.82, 4.38, 38.65], [-4.38, 2.42, 38.5], [-8.94, 2.4, 38.5], [-7.06, 4.37, 38.17], [-8.85, 2.29, 35.62], [-11.56, 0.48, 35.61], [-6.93, 0.34, 35.88], [-5.09, 2.18, 35.23]], "relaxed_positions_A": [[-9.04, 5.83, 6.83], [-7.15, 8.03, 7.02], [-10.94, 8.03, 7.02], [-12.05, 2.64, 7.12], [-12.06, 6.46, 9.3], [-9.04, 1.12, 9.22], [-7.91, 4.02, 9.14], [-10.17, 4.03, 9.14], [-12.05, 2.8, 11.36], [-7.18, 0.0, 11.56], [-10.9, 0.0, 11.56], [-9.04, 5.48, 11.75], [-9.04, 1.45, 13.7], [-7.18, 4.03, 13.89], [-10.9, 4.03, 13.89], [-12.05, 6.83, 14.09], [-12.05, 2.45, 16.21], [-9.04, 5.15, 16.21], [-7.92, 8.05, 16.21], [-10.16, 8.05, 16.21], [-12.05, 6.83, 18.34], [-7.18, 4.03, 18.54], [-10.9, 4.03, 18.54], [-9.04, 1.45, 18.73], [-9.04, 5.48, 20.67], [-7.18, 8.05, 20.86], [-10.9, 8.05, 20.86], [-12.05, 2.8, 21.06], [-12.05, 6.48, 23.19], [-9.04, 1.12, 23.19], [-7.92, 4.03, 23.19], [-10.16, 4.03, 23.19], [-12.05, 2.8, 25.31], [-7.18, 0.0, 25.51], [-10.9, 0.0, 25.51], [-9.04, 5.48, 25.7], [-9.04, 1.45, 27.65], [-7.18, 4.03, 27.84], [-10.9, 4.03, 27.84], [-12.05, 6.8, 28.06], [-12.04, 2.36, 30.02], [-9.07, 5.17, 30.22], [-7.94, 0.02, 30.28], [-10.19, 8.02, 30.31], [-12.29, 6.62, 32.29], [-7.14, 4.06, 32.47], [-10.98, 3.95, 32.28], [-9.05, 1.8, 32.63], [-3.01, 5.83, 6.83], [-1.12, 8.03, 7.02], [-4.91, 8.03, 7.02], [-6.03, 2.64, 7.12], [-6.03, 6.46, 9.3], [-3.01, 1.12, 9.22], [-1.88, 4.02, 9.14], [-4.15, 4.03, 9.14], [-6.03, 2.8, 11.36], [-1.15, 0.0, 11.56], [-4.87, 0.0, 11.56], [-3.01, 5.48, 11.75], [-3.01, 1.45, 13.7], [-1.15, 4.03, 13.89], [-4.87, 4.03, 13.89], [-6.03, 6.83, 14.09], [-6.03, 2.45, 16.21], [-3.01, 5.15, 16.21], [-1.89, 8.05, 16.21], [-4.14, 8.05, 16.21], [-6.03, 6.83, 18.34], [-1.15, 4.03, 18.54], [-4.87, 4.03, 18.54], [-3.01, 1.45, 18.73], [-3.01, 5.48, 20.67], [-1.15, 8.05, 20.86], [-4.87, 8.05, 20.86], [-6.03, 2.8, 21.06], [-6.03, 6.48, 23.19], [-3.01, 1.12, 23.19], [-1.89, 4.03, 23.19], [-4.14, 4.03, 23.19], [-6.03, 2.8, 25.31], [-1.15, 0.0, 25.51], [-4.87, 0.0, 25.51], [-3.01, 5.48, 25.7], [-3.01, 1.45, 27.65], [-1.15, 4.03, 27.84], [-4.87, 4.03, 27.84], [-6.03, 6.82, 28.09], [-6.07, 2.46, 30.09], [-2.97, 5.21, 30.18], [-1.88, 0.04, 30.35], [-4.13, 0.07, 30.24], [-5.97, 6.82, 32.34], [-1.1, 4.03, 32.39], [-4.93, 4.18, 32.17], [-3.22, 1.88, 32.58], [-15.07, 5.83, 6.83], [-13.17, 8.03, 7.02], [-16.96, 8.03, 7.02], [-18.08, 2.64, 7.12], [-0.0, 6.46, 9.3], [-15.07, 1.12, 9.22], [-13.93, 4.02, 9.14], [-16.2, 4.03, 9.14], [0.0, 2.8, 11.36], [-13.21, 0.0, 11.56], [-16.93, 0.0, 11.56], [-15.07, 5.48, 11.75], [-15.07, 1.45, 13.7], [-13.21, 4.03, 13.89], [-16.93, 4.03, 13.89], [0.0, 6.83, 14.09], [0.0, 2.45, 16.21], [-15.07, 5.15, 16.21], [-13.95, 8.05, 16.21], [-16.19, 8.05, 16.21], [0.0, 6.83, 18.34], [-13.21, 4.03, 18.54], [-16.93, 4.03, 18.54], [-15.07, 1.45, 18.73], [-15.07, 5.48, 20.67], [-13.21, 8.05, 20.86], [-16.93, 8.05, 20.86], [0.0, 2.8, 21.06], [0.0, 6.48, 23.19], [-15.07, 1.12, 23.19], [-13.95, 4.03, 23.19], [-16.19, 4.03, 23.19], [0.0, 2.8, 25.31], [-13.21, 0.0, 25.51], [-16.93, 0.0, 25.51], [-15.07, 5.48, 25.7], [-15.07, 1.45, 27.65], [-13.21, 4.03, 27.84], [-16.93, 4.03, 27.84], [-0.01, 6.84, 28.08], [-18.07, 2.45, 30.17], [-15.11, 5.12, 30.15], [-13.97, 8.01, 30.16], [-16.21, 8.04, 30.26], [-18.01, 6.71, 32.46], [-13.22, 3.96, 32.15], [-16.92, 3.96, 32.54], [-14.9, 1.66, 32.57], [-2.01, 6.39, 53.6], [-13.77, 0.35, 53.64], [-0.27, 0.35, 53.18], [-16.43, 6.39, 53.2], [-0.16, 0.35, 50.54], [-11.87, 6.39, 50.44], [-16.32, 6.39, 50.44], [-14.46, 0.35, 50.23], [-16.37, 6.4, 47.66], [-0.93, 0.36, 47.44], [-14.48, 0.35, 47.44], [-12.6, 6.39, 47.22], [-14.52, 0.36, 44.67], [-17.15, 6.4, 44.45], [-12.63, 6.39, 44.45], [-1.71, 0.35, 44.23], [-12.66, 6.4, 41.68], [-15.3, 0.36, 41.46], [-1.73, 0.35, 41.46], [-17.93, 6.39, 41.24], [-1.75, 0.35, 38.72], [-13.41, 6.37, 38.36], [-17.97, 6.36, 38.48], [-16.06, 0.34, 38.44], [-17.92, 6.48, 35.62], [-2.53, 4.46, 35.32], [-16.09, 4.37, 35.23], [-14.31, 6.69, 34.79], [-11.05, 6.39, 53.6], [-4.73, 0.35, 53.64], [-9.31, 0.35, 53.18], [-7.39, 6.39, 53.2], [-9.2, 0.35, 50.54], [-2.83, 6.39, 50.44], [-7.28, 6.39, 50.44], [-5.42, 0.35, 50.23], [-7.33, 6.4, 47.66], [-9.97, 0.36, 47.44], [-5.44, 0.35, 47.44], [-3.56, 6.39, 47.22], [-5.47, 0.36, 44.67], [-8.11, 6.4, 44.45], [-3.59, 6.39, 44.45], [-10.75, 0.35, 44.23], [-3.62, 6.4, 41.68], [-6.26, 0.36, 41.46], [-10.77, 0.35, 41.46], [-8.89, 6.39, 41.24], [-10.79, 0.35, 38.68], [-4.39, 6.35, 38.47], [-8.92, 6.34, 38.43], [-7.02, 0.34, 38.44], [-8.83, 6.45, 35.63], [-11.59, 4.35, 35.38], [-6.89, 4.3, 35.25], [-5.17, 6.48, 35.23], [-2.01, 2.37, 53.6], [-13.77, 4.38, 53.64], [-0.27, 4.38, 53.18], [-16.43, 2.37, 53.2], [-0.16, 4.38, 50.54], [-11.87, 2.37, 50.44], [-16.32, 2.36, 50.44], [-14.46, 4.38, 50.23], [-16.37, 2.37, 47.66], [-0.93, 4.38, 47.44], [-14.48, 4.38, 47.44], [-12.6, 2.37, 47.22], [-14.52, 4.38, 44.67], [-17.15, 2.37, 44.45], [-12.63, 2.37, 44.45], [-1.71, 4.38, 44.23], [-12.66, 2.37, 41.68], [-15.3, 4.38, 41.46], [-1.73, 4.38, 41.46], [-17.93, 2.37, 41.24], [-1.77, 4.4, 38.67], [-13.45, 2.42, 38.53], [-17.96, 2.43, 38.47], [-16.09, 4.43, 38.16], [-17.96, 2.3, 35.75], [-2.44, 0.27, 35.68], [-16.05, 0.41, 35.87], [-14.28, 2.34, 35.42], [-11.05, 2.37, 53.6], [-4.73, 4.38, 53.64], [-9.31, 4.38, 53.18], [-7.39, 2.37, 53.2], [-9.2, 4.38, 50.54], [-2.83, 2.37, 50.44], [-7.28, 2.36, 50.44], [-5.42, 4.38, 50.23], [-7.33, 2.37, 47.66], [-9.97, 4.38, 47.44], [-5.44, 4.38, 47.44], [-3.56, 2.37, 47.22], [-5.47, 4.38, 44.67], [-8.11, 2.37, 44.45], [-3.59, 2.37, 44.45], [-10.75, 4.38, 44.23], [-3.62, 2.37, 41.68], [-6.26, 4.38, 41.46], [-10.77, 4.38, 41.46], [-8.89, 2.37, 41.24], [-10.8, 4.37, 38.66], [-4.37, 2.41, 38.47], [-8.92, 2.4, 38.47], [-7.04, 4.36, 38.18], [-8.83, 2.28, 35.66], [-11.53, 0.47, 35.57], [-6.92, 0.33, 35.86], [-5.06, 2.18, 35.25]], "largest_force_eV_per_A": 0.043}, "notes_on_the_results": {"warnings": ["Alone, the slab of SrP has states deep in its gap, as a face that isn't fully reconstructed does. Its bare levels, the dipole and the work may therefore be far from a real surface's, and so may the line-up where the crystals hardly bond.", "The joined cell has next to no gap in r²SCAN, so the offsets depend on how the states there are filled."]}, "run_times": ["structure search with the learned potential PET-MAD and D3 (256 atoms): 440 s on 16 vCPUs (AMD EPYC).", "r²SCAN+rVV10 potentials and edges of a bulk crystal in our DFT code, 2 runs (4 to 12 atoms): 6 to 7 s each on 16 vCPUs (AMD EPYC, Intel Xeon).", "HSE06 band edges of a bulk crystal in our DFT code, 2 runs (4 to 12 atoms): 7 to 15 s each on 16 vCPUs (AMD EPYC).", "r²SCAN+rVV10 relaxation of a slab in our DFT code, 3 runs (112 to 256 atoms): 136 to 1,704 s each on 16 vCPUs (AMD EPYC, Intel Xeon).", "r²SCAN+rVV10 single point of a slab in our DFT code (256 atoms): 420 s on 60 vCPUs (Intel Xeon).", "r²SCAN+rVV10 single point of a slab in our DFT code, 2 runs (112 to 144 atoms): 91 to 124 s each on 16 vCPUs (AMD EPYC)."]}